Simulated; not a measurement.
{"formula": "LiBa2GaSe4", "space_group": "P2_1/m", "property": "band gap", "method": {"name": "HSE06, without phonons or spin–orbit coupling, but for the values that name the coupling", "program": "dft", "known_error": "In our tests on 150 semiconductors to which it gave 1 to 4 eV, HSE06 missed the measured gap by 0.3 eV on average, and was up to about 1 eV too narrow in ionic ones."}, "notes": ["In our tests on 16 gaps under 4 eV, HSE06 with the coupling was 0.2 eV narrower than measured on average, and it can be 1 eV narrower in an ionic crystal.", "Coordinates of k are in the reciprocal axes of the conventional cell."], "structure": {"cell": {"a": 7.503, "b": 7.267, "c": 8.558, "beta": 106.6}, "sites": [["Li", "2e", 0.2278, 0.25, 0.3061], ["Ba", "2e", 0.7499, 0.25, 0.4384], ["Ba", "2e", 0.7615, 0.25, 0.9396], ["Ga", "2e", 0.2274, 0.25, 0.8059], ["Se", "2e", 0.4044, 0.25, 0.0892], ["Se", "2e", 0.4079, 0.25, 0.6122], ["Se", "4f", 0.0111, -0.0003, 0.7479]], "relaxed_in": "r²SCAN+rVV10", "starting_structure": "a guess, made by putting other elements into another crystal's structure, and relaxing or resizing it with learned potentials"}, "values": {"band_gap_eV": 2.6, "gap_type": "indirect", "valence_top_at": "Γ", "conduction_bottom_at": "zone-boundary point k = (0.5, 0, 0)", "least_direct_gap_eV": 2.82, "least_direct_gap_at": "zone-boundary point k = (0.5, 0, 0)", "band_gap_with_spin_orbit_eV": 2.55}, "ground_state": {"method": "r²SCAN+rVV10", "program": "dft", "energy_above_hull_meV_per_atom": 5, "band_gap_eV": 2.14, "magnetic_order": "none"}, "notes_on_the_results": {"notes": ["The gap with spin–orbit coupling is HSE06's, less the 0.05 eV that the coupling takes from the gap in r²SCAN on this structure."]}, "run_times": {"this_property": ["HSE06 single point with band energies (16 atoms, 24 k-points, bands at 3 k-points): 23 s on 16 vCPUs (Intel Xeon).", "r²SCAN single point (16 atoms, 24 k-points): 18 s on 4 vCPUs (Intel Xeon).", "r²SCAN single point (16 atoms, 90 k-points): 14 s on 16 vCPUs (Intel Xeon).", "r²SCAN single point with band energies, 2 runs (16 atoms, 24 k-points): 14 s (bands at 29 k-points) and 18 s (bands at 74 k-points) on 16 vCPUs (Intel Xeon).", "r²SCAN+SOC single point with band energies (16 atoms, 24 k-points, with a search for the band edges over many further k-points): 13 s on 16 vCPUs (AMD EPYC).", "Together these used 23 vCPU-minutes.", "Of these, the runs added for a study of the band edges with spin–orbit coupling (methods run: r²SCAN, r²SCAN+SOC) used 17 vCPU-minutes.", "A calculation may also rest on runs that weren't added for it."]}}